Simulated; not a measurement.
{"material": "P6₃/mmc VP(10-10) on I-4 Cu₂ZnGeTe₄(001)", "family": "metals on semiconductors and insulators", "design": {"substrate": "Cu2ZnGeTe4", "film": "VP", "fit": 1}, "method": "One abrupt interface between two stoichiometric slabs in vacuum, at 0 K, with the film strained to the substrate. Indices are on the axes of each space group's standard setting. Each crystal was relaxed beforehand in r²SCAN+rVV10 in VASP. The learned potential PET-MAD ranked its faces and endings, and with D3 chose the arrangement, and but for magnetic metals and some other magnets set the film's thinning and inner displacements and each slab's far face, which DFT holds as they are. r²SCAN+rVV10 in our DFT code (PAW, 480 eV, dipole correction) relaxed up to 6 Å on each side of the interface, and the same atoms of each slab alone, for up to three pairs of endings. The values are those of the pair with the highest work of separation less the cost of its two cuts, which is the potential's less what the bare slabs gain in DFT. Band edges are those of the unstrained bulk crystals in HSE06, plus any spin–orbit shift from r²SCAN in VASP, lined up by the atoms' potentials in each slab's middle, and followed to the interface along any field there.", "check_against_measurements": {"summary": "The barriers were compared with published measurements on 249 pairs, whatever face was measured and with a pair's two barriers related by its measured gap, and were 0.45 eV off for electrons and 0.53 for holes (root mean square), with the largest misses on wide gaps. Their differences between two substrates under one metal beat predicting none, though for electrons only narrowly without the gaps of over 5 eV, but those between two metals on one substrate didn't: they were 0.44 eV off against 0.38, though 70% of those measured at 0.2 eV or more had the right sign. The works were compared with those of 62 pairs, mostly from liquid drops on ceramics or glass and then raised by 28% (the median by which the solid metals' calculated surface energies exceed their liquids' measured surface tensions), and were 0.76 J/m² too high on average, most of all on nitrides, SiC and diamond, and their differences were worse than predicting none (1.04 against 0.54 J/m²). The dipole is unchecked. Where two metals' barriers were calculated to differ by 0.65 eV or more, the measured difference was typically a third of that, so a ranking of metals is the calculation's, and may not hold in real contacts. The 25 electron barriers that were calculated at 0.6 eV or less, with 1.5 eV or more for holes, were 0.5 eV too low on average. About a fifth of the library was added after this comparison: most of its magnets, ordered alloys and semimetals, every crystal of over 24 atoms, and those with Pr, Nd or a noble gas. Eleven electron barriers with those metals, seven of them Cr's, were then 0.77 eV off, or 0.43 without Cr on BN, which was 2.2 eV too low. Three more were stopped unfinished.", "properties": {"electron barrier": {"bar": "missed, with an error in a change of substrate of 0.63 eV, against a bar of 0.40 and 1.31 for predicting no change", "least_change_taken_as_resolved": "0.65 eV"}, "hole barrier": {"bar": "missed, with an error in a change of substrate of 0.80 eV, against a bar of 0.40 and 1.71 for predicting no change", "least_change_taken_as_resolved": "0.8 eV"}}, "failed": {"a barrier's change between two metals on one substrate": "an error of 0.44 eV, against a bar of 0.40 and 0.38 for predicting no change", "work of separation": "an error in a change of 1.04 J/m², against a bar of 0.45 and 0.54 for predicting no change"}}, "warnings": ["Spin–orbit coupling may close or invert Cu₂ZnGeTe₄'s gap, which these edges don't allow for, so they may be out by a few tenths of an eV.", "Nothing tests how far the two crystals would react in time, or whether this interface could be grown. Other faces, endings or oxygen contents can give very different values."], "caution": "Some of these results are doubtful; see the notes after them.", "substrate": {"formula": "Cu2ZnGeTe4", "space_group": "I-4", "lattice_lengths_A": [5.994, 5.994, 11.93], "face": "(001)", "cells_in_the_ending": 2, "outer_planes_before_relaxing": "CuGe, Te₄ at 1.5 Å, Cu₂Zn₂ at 3.0 Å", "on_the_relaxed_bare_face": "each element's outermost atom lies at a depth of 0.0 Å for Ge, 0.2 Å for Te, 0.4 Å for Cu and 1.7 Å for Zn", "hse06_gap_eV": 0.39, "r2scan_rvv10_gap_without_spin_orbit_coupling_eV": 0.04, "spin_orbit_coupling_included": true, "bare_ionisation_energy_eV": 5.48, "bare_electron_affinity_eV": 5.09}, "film": {"formula": "VP", "space_group": "P6_3/mmc", "lattice_lengths_A": [3.137, 3.137, 6.195], "face": "(10-10)", "cells_in_the_ending": 1, "outer_planes_before_relaxing": "P, V₂ at 0.9 Å, P at 1.8 Å, P at 2.7 Å", "on_the_relaxed_bare_face": "each element's outermost atom lies at a depth of 0.0 Å for P and 1.1 Å for V", "note": "The lattice lengths are the unstrained crystal's, and the bare levels the strained film's.", "bare_work_function_eV": 4.94}, "fit": "4 cells of VP(10-10) on 2 of Cu₂ZnGeTe₄(001), with [2-423] along [110], in 71.9 Å² and 144 atoms; the film is strained by −3.2% and −4.5% in the plane and +3.7% along its normal", "values": {"electron_barrier_eV": 0.14, "hole_barrier_eV": 0.25, "work_of_separation_J_per_m2": 1.07, "shortest_distance_across_A": 2.22, "interface_dipole_eV": -0.3}, "standard_errors": {"electron_barrier_eV": 0.2, "hole_barrier_eV": 0.2, "interface_dipole_eV": 0.2}, "definitions": {"electron_barrier_eV": "The substrate's conduction edge less the Fermi level.", "hole_barrier_eV": "The Fermi level less the substrate's valence edge.", "work_of_separation_J_per_m2": "The energy to part the interface into two relaxed slabs, with the film still strained.", "shortest_distance_across_A": "The shortest distance between an atom of the substrate and one of the film.", "interface_dipole_eV": "How far joining raises the film's levels against the substrate's, from where a common vacuum level puts them.", "standard_errors": "Rough allowances for tied endings, a field in a slab, charge in r²SCAN's bands or a semimetal's gap on the k-mesh. They aren't statistical, and leave out the method's own error."}, "search": ["the learned potential PET-MAD, with D3's dispersion, relaxed 32 placings, and has a work of separation of 1.21 J/m² for this one", "Cu₂ZnGeTe₄(001) is made neutral by a partly filled outer plane, and ends, before relaxing and in 2 cells of its face, in CuGe, Te₄ at 1.5 Å, Cu₂Zn₂ at 3.0 Å", "VP ends, before relaxing and in one cell of its face, in P, V₂ at 0.9 Å, P at 1.8 Å, P at 2.7 Å"], "other_endings": [], "bonding": "shortest distance across 2.22 Å (P–Cu, the film's atom first); contacts within 1.17 times their covalent radii and 0.7 Å of both atoms' shortest: P–Cu 1.4 per nm² at 2.22 Å, V–Ge 2.8 per nm² at 2.51–2.59 Å, P–Te 2.8 per nm² at 2.58–2.60 Å, V–Cu 1.4 per nm² at 2.84 Å, V–Te 5.6 per nm² at 2.91–3.08 Å", "structure": {"cell_A": [[5.994, 5.994, 0.0], [-5.994, 5.994, 0.0], [0.0, 0.0, 50.4]], "symbols": "Cu Ge Te Te Te Te Cu Zn Cu Zn Te Te Te Te Cu Ge Cu Ge Te Te Te Te Cu Zn Cu Zn Te Te Te Te Cu Ge Cu Ge Te Te Te Te Cu Zn Cu Zn Te Te Te Te Cu Ge Cu Ge Te Te Te Te Cu Zn Cu Zn Te Te Te Te Cu Ge P V V P P V V P P V V P P V V P P V V P P V V P P V V P P V V P P V V P P V V P P V V P P V V P P V V P P V V P P V V P P V V P P V V P P V V P P V V P P V V P", "substrate_atoms": 64, "positions_from_the_learned_potential_A": [[3.64, 6.53, 8.1], [1.37, 9.97, 6.98], [1.09, 2.09, 7.3], [-1.35, 10.32, 7.29], [1.43, 7.29, 7.09], [-1.07, 3.93, 7.31], [2.97, 3.02, 8.8], [0.06, 0.18, 8.79], [2.91, 8.94, 8.72], [-0.08, 5.89, 8.81], [-1.58, 1.62, 10.39], [1.46, 10.46, 10.26], [-1.52, 7.54, 10.26], [1.53, 4.44, 10.35], [0.0, 3.0, 11.83], [-3.0, 5.99, 11.83], [0.0, 8.99, 11.83], [3.0, 5.99, 11.83], [-1.43, 10.49, 13.34], [1.43, 1.49, 13.34], [-1.43, 4.5, 13.34], [1.43, 7.49, 13.34], [-0.0, 0.0, 14.81], [-3.0, 8.99, 14.81], [0.0, 5.99, 14.81], [-3.0, 3.0, 14.81], [1.49, 4.56, 16.29], [-1.49, 7.43, 16.29], [-4.5, 4.56, 16.29], [4.5, 7.43, 16.29], [3.0, 5.99, 17.79], [-0.0, 8.99, 17.79], [-3.0, 5.99, 17.79], [-0.0, 3.0, 17.79], [-4.43, 7.5, 19.3], [4.43, 4.49, 19.3], [1.56, 7.5, 19.3], [-1.56, 4.49, 19.3], [-3.0, 8.99, 20.78], [-0.0, 0.0, 20.78], [3.0, 8.99, 20.78], [0.0, 5.99, 20.78], [-1.5, 1.56, 22.25], [1.5, 10.42, 22.25], [-1.5, 7.56, 22.25], [1.5, 4.43, 22.25], [0.0, 3.0, 23.76], [-3.0, 5.99, 23.76], [0.0, 8.99, 23.76], [3.0, 5.99, 23.76], [4.68, 4.68, 25.27], [1.44, 1.51, 25.26], [-1.51, 4.37, 25.34], [1.28, 7.31, 25.23], [-5.21, 6.27, 27.39], [3.02, 3.15, 26.49], [0.16, 5.62, 26.86], [2.81, 8.84, 26.65], [1.58, 4.17, 28.63], [-1.24, 7.63, 27.73], [1.43, 10.02, 28.62], [4.41, 7.19, 27.86], [-2.95, 5.98, 28.71], [1.36, 1.57, 29.38], [1.53, 2.59, 43.42], [0.11, 4.09, 42.27], [2.95, 4.09, 42.27], [-1.46, 8.58, 41.46], [1.53, 4.09, 40.49], [0.02, 2.59, 39.57], [-2.95, 8.59, 39.57], [-1.46, 7.09, 38.6], [1.53, 2.59, 37.76], [0.03, 4.09, 36.78], [3.03, 4.09, 36.78], [-1.46, 8.59, 35.8], [1.53, 4.1, 34.97], [0.04, 2.62, 33.99], [-2.97, 8.61, 34.0], [-1.48, 7.09, 33.11], [1.56, 2.66, 32.15], [0.0, 4.06, 31.14], [3.08, 4.11, 31.09], [-1.42, 8.5, 30.19], [-4.46, 5.59, 43.42], [0.11, 1.09, 42.27], [-3.04, 7.08, 42.27], [-1.46, 5.59, 41.46], [-4.46, 7.09, 40.49], [0.02, 11.58, 39.57], [-2.95, 5.59, 39.57], [-1.46, 4.09, 38.6], [-4.46, 5.59, 37.76], [0.03, 1.1, 36.78], [-2.96, 7.09, 36.78], [-1.46, 5.59, 35.8], [-4.46, 7.09, 34.95], [0.05, 11.56, 33.99], [-2.97, 5.57, 33.99], [-1.48, 4.08, 32.96], [-4.46, 5.55, 32.12], [0.0, 1.13, 31.42], [-2.94, 7.1, 31.34], [-1.41, 5.66, 30.29], [1.53, 8.59, 43.42], [0.11, 10.08, 42.27], [-3.04, 4.09, 42.27], [-1.46, 2.59, 41.46], [1.53, 10.09, 40.49], [0.02, 8.59, 39.57], [3.05, 8.59, 39.57], [4.53, 7.09, 38.6], [1.53, 8.59, 37.76], [0.03, 10.09, 36.78], [-2.96, 4.09, 36.78], [-1.46, 2.59, 35.8], [1.53, 10.08, 34.97], [0.04, 8.6, 33.98], [3.02, 8.6, 34.0], [4.52, 7.09, 33.14], [1.54, 8.63, 32.12], [-0.0, 10.08, 31.15], [-2.94, 4.09, 31.08], [-1.48, 2.48, 30.16], [1.53, 5.59, 43.42], [0.11, 7.09, 42.27], [2.95, 7.08, 42.27], [4.53, 5.59, 41.46], [1.53, 7.09, 40.49], [0.02, 5.59, 39.57], [3.05, 5.59, 39.57], [-1.46, 10.09, 38.6], [1.53, 5.59, 37.76], [0.03, 7.09, 36.78], [3.03, 7.09, 36.78], [4.53, 5.59, 35.8], [1.53, 7.08, 34.95], [0.04, 5.57, 33.98], [3.02, 5.57, 33.99], [-1.46, 10.08, 32.97], [1.54, 5.54, 32.11], [-0.01, 7.09, 31.41], [3.09, 7.08, 31.41], [4.56, 5.69, 30.26]], "relaxed_positions_A": [[3.64, 6.53, 8.1], [1.37, 9.97, 6.98], [1.09, 2.09, 7.3], [-1.35, 10.32, 7.29], [1.43, 7.29, 7.09], [-1.07, 3.93, 7.31], [2.97, 3.02, 8.8], [0.06, 0.18, 8.79], [2.91, 8.94, 8.72], [-0.08, 5.89, 8.81], [-1.58, 1.62, 10.39], [1.46, 10.46, 10.26], [-1.52, 7.54, 10.26], [1.53, 4.44, 10.35], [0.0, 3.0, 11.83], [-3.0, 5.99, 11.83], [0.0, 8.99, 11.83], [3.0, 5.99, 11.83], [-1.43, 10.49, 13.34], [1.43, 1.49, 13.34], [-1.43, 4.5, 13.34], [1.43, 7.49, 13.34], [0.0, 0.0, 14.81], [-3.0, 8.99, 14.81], [0.0, 5.99, 14.81], [-3.0, 3.0, 14.81], [1.49, 4.56, 16.29], [-1.49, 7.43, 16.29], [-4.5, 4.56, 16.29], [4.5, 7.43, 16.29], [3.0, 5.99, 17.79], [0.0, 8.99, 17.79], [-3.0, 5.99, 17.79], [0.0, 3.0, 17.79], [-4.43, 7.5, 19.3], [4.43, 4.49, 19.3], [1.56, 7.5, 19.3], [-1.56, 4.49, 19.3], [-3.0, 8.99, 20.78], [0.0, 0.0, 20.78], [3.0, 8.99, 20.78], [0.0, 5.99, 20.78], [-1.5, 1.56, 22.25], [1.5, 10.42, 22.25], [-1.5, 7.56, 22.25], [1.5, 4.43, 22.25], [0.0, 3.0, 23.76], [-3.0, 5.99, 23.76], [0.0, 8.99, 23.76], [3.0, 5.99, 23.76], [4.68, 4.69, 25.24], [1.42, 1.5, 25.28], [-1.5, 4.4, 25.31], [1.3, 7.33, 25.23], [-5.14, 6.34, 27.51], [3.0, 3.2, 26.51], [0.15, 5.64, 26.84], [2.81, 8.89, 26.65], [1.62, 4.3, 28.59], [-1.29, 7.61, 27.74], [1.41, 10.02, 28.64], [4.43, 7.25, 27.87], [-2.97, 5.97, 28.75], [1.44, 1.74, 29.44], [1.54, 2.56, 43.52], [0.12, 4.06, 42.36], [2.96, 4.06, 42.36], [-1.46, 8.55, 41.56], [1.54, 4.06, 40.58], [0.02, 2.56, 39.67], [-2.94, 8.55, 39.67], [-1.46, 7.06, 38.69], [1.54, 2.56, 37.85], [0.04, 4.06, 36.88], [3.04, 4.06, 36.88], [-1.46, 8.55, 35.9], [1.54, 4.06, 35.03], [0.04, 2.59, 34.04], [-2.96, 8.57, 34.06], [-1.46, 7.06, 33.12], [1.55, 2.61, 32.22], [0.0, 4.03, 31.2], [3.08, 4.06, 31.11], [-1.38, 8.48, 30.19], [-4.45, 5.56, 43.52], [0.12, 1.06, 42.36], [-3.04, 7.05, 42.36], [-1.46, 5.56, 41.56], [-4.45, 7.06, 40.58], [0.02, 11.55, 39.67], [-2.94, 5.56, 39.67], [-1.46, 4.06, 38.69], [-4.46, 5.56, 37.85], [0.04, 1.06, 36.88], [-2.96, 7.06, 36.88], [-1.46, 5.56, 35.9], [-4.46, 7.06, 35.03], [0.05, 11.54, 34.04], [-2.96, 5.55, 34.05], [-1.48, 4.05, 33.02], [-4.45, 5.55, 32.17], [0.0, 1.1, 31.4], [-2.94, 7.08, 31.36], [-1.42, 5.61, 30.3], [1.54, 8.56, 43.52], [0.12, 10.05, 42.36], [-3.04, 4.06, 42.36], [-1.46, 2.56, 41.56], [1.54, 10.05, 40.58], [0.02, 8.55, 39.67], [3.05, 8.55, 39.67], [4.54, 7.06, 38.69], [1.54, 8.56, 37.85], [0.04, 10.05, 36.88], [-2.96, 4.06, 36.88], [-1.46, 2.56, 35.9], [1.54, 10.06, 35.03], [0.05, 8.57, 34.05], [3.03, 8.56, 34.06], [4.53, 7.06, 33.14], [1.55, 8.58, 32.19], [0.03, 10.05, 31.22], [-2.97, 4.07, 31.09], [-1.51, 2.47, 30.15], [1.54, 5.56, 43.52], [0.12, 7.05, 42.36], [2.96, 7.05, 42.36], [4.54, 5.56, 41.56], [1.54, 7.06, 40.58], [0.02, 5.56, 39.67], [3.05, 5.56, 39.67], [-1.46, 10.05, 38.69], [1.54, 5.56, 37.85], [0.04, 7.06, 36.88], [3.04, 7.06, 36.88], [4.54, 5.56, 35.9], [1.53, 7.05, 35.04], [0.04, 5.54, 34.02], [3.03, 5.54, 34.04], [-1.46, 10.05, 33.03], [1.55, 5.51, 32.15], [0.01, 7.04, 31.41], [3.08, 7.04, 31.4], [4.57, 5.63, 30.31]], "largest_force_eV_per_A": 0.044}, "notes_on_the_results": {"known_limit": "Against measurements of liquid metals on crystals with a gap, this method's works of separation did worse than predicting no change. They are those of ideal, clean faces, and can be many times the measured ones, above all on diamond, SiC and nitrides. Our DFT code often warns that a k-mesh, which is shifted off Γ, lacks the crystal's symmetry. For 107 bulk crystals with that warning, the HSE06 gaps were within 0.1 eV of VASP's. Its effect on the slabs is untested. ", "warnings": ["Cu₂ZnGeTe₄'s bare levels, and so the dipole, are those of its partly filled plane, and may be far from a real surface's. So may the line-up, where the crystals hardly bond.", "The Fermi level has reached r²SCAN's own conduction band, whose carriers hold it back, so the barriers are less sure. The edges are read just behind the relaxed atoms.", "The joined cell has rearranged, moving an atom of Ge in Cu₂ZnGeTe₄ by 1.9 Å, and another search could end elsewhere.", "Alone, the slab of Cu₂ZnGeTe₄ has rearranged, moving an atom of Cu by 1.8 Å. Its bare levels are that slab's, and the work is measured against it."]}, "run_times": ["structure search with the learned potential PET-MAD and D3 (144 atoms): 215 s on 16 vCPUs (Intel Xeon).", "r²SCAN+rVV10 potentials and edges of a bulk crystal in our DFT code (8 atoms): 10 s on 16 vCPUs (AMD EPYC).", "HSE06 band edges of a bulk crystal in our DFT code (8 atoms): 16 s on 16 vCPUs (AMD EPYC).", "r²SCAN+rVV10 relaxation of a slab in our DFT code, 3 runs (64 to 144 atoms): 66 to 401 s each on 16 vCPUs (AMD EPYC).", "r²SCAN+rVV10 single point of a slab in our DFT code, 3 runs (64 to 144 atoms): 73 to 416 s each on 16 vCPUs (AMD EPYC, Intel Xeon)."]}